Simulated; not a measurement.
{"reaction": "Ir(NH2)2F4 + NH3 → Ir(NH2)3F3 + HF", "what": "Protolysis in the gas: the NH2 of NH3 takes the place of F on Ir, and that leaves with its H.", "about": "One reaction of two uncharged molecules in the gas. The first is a precursor for atomic layer or chemical vapour deposition, a fragment of one or the product of its earlier exchanges, and the other a co-reactant, etchant, by-product or radical that it may meet. Such reactions run where doses overlap, and are only analogues of those on a surface. The reaction was listed by rule, so the same pair may react faster in another way, and its molecules may never have been made. Each is taken as a monomer, though some, such as BH3 and many of Al's, dimerise. Formulas show which atoms are joined, and no multiple bonds.", "method": {"program": "PySCF 2.15.1, in Gaussian basis sets with density fitting. Elements beyond Kr have scalar-relativistic core potentials, and lighter ones no relativity.", "search": "The learned potential OrbMol-v2 searched each molecule's shapes, conformers and spins. It sought the path from random guesses with the bonds half made, and by drawing the free molecules together, and followed each saddle down on both sides. Isomers of one complex are taken to interconvert freely.", "structures": "The lowest few forms of each molecule and the lowest path's saddles were relaxed in ωB97X-D3(BJ), in def2-TZVP with def2-SVP on C and H. So were that path's intermediates, and the reactants' complex and the deepest one where the potential binds them by over 34 kJ/mol, in one whole spin. That functional also gave the harmonic vibrations (by finite differences), the dipoles, the Mayer bond orders and the Hirshfeld charges, whose free atoms are spherical, spin-restricted Hartree–Fock ones.", "energies": "Single points on those structures in def2-TZVPD, with no counterpoise correction. ωB97M-V is the main method, and each molecule has the spin that is lowest in it. Open shells are unrestricted, and so is a singlet saddle, pair's complex or molecule with a partly filled d shell, where ωB97X-D3(BJ) finds that lower. Those states were tested for stability only in that functional, from which the others start. The d⁰ molecules of Cr, Ru and Os were tested too, unless a doubt says otherwise, but are taken as open shells only where all four functionals prefer that by 8 kJ/mol or more, since exact exchange favours it. Other singlet molecules are restricted and untested. r²SCAN has no exact exchange, and usually puts barriers too low. Spin–orbit coupling is left out, but for the levels of free O, OH and halogen atoms, which are from separate first-order PBE0 runs in our DFT code.", "CCSD(T)": "On restricted Hartree–Fock orbitals with a frozen core, in def2-TZVPP, plus MP2's change on going to def2-QZVPP. It isn't extrapolated to a complete basis. Transition metals' outer s and p shells, and the d shells of Ga to Br and In to I, are correlated in these valence bases with no counterpoise correction, which overbinds their saddles and complexes (by up to 26 kJ/mol, or 39%, in a few tests in MP2).", "thermal_terms": "Ideal gases at 1 bar, of rigid rotors with unscaled harmonic vibrations, each in one conformer. The entropy of modes under about 100 cm⁻¹ is damped by Grimme's formula. All the methods share these terms.", "rates": "Transition-state theory from the free reactants over each saddle, with Eckart's tunnelling. That is in series with their meeting, as hard spheres 5 Å across, and with the products' parting, by detailed balance with such a meeting (or for a single product, with its falling apart at kT/h). They're forward rates, in the limit of high pressure, with any complex in a steady state. An error of 10 kJ/mol changes one eightfold at 300 °C. The shared entropies' error can be tenfold too, and isn't in the spread."}, "known_errors": ["Against measurements on small molecules, ωB97M-V missed three of our five marks. Its reaction enthalpies are off by 7 kJ/mol on average (8%) in 27 cases with no transition metal, which passed, and by 20 (24%) in 14 with one, which missed. Its 16 rates of abstraction are off threefold on average, which passed. Its 12 other rates are off twentyfold, and their changes between like cases by 106%, which missed. The worst are its only two of transition metals: Ti(NMe2)4 with NH3 is ten million times too slow, for no known reason, and Fe(CO)4 with H2, which changes spin, 20,000 times too fast. Its 20 activation energies are off by 7 kJ/mol (42%), which missed. In that order CCSD(T), which lacks that Ti case, is off by 6%, 16%, elevenfold, eightfold and 21%. Four more cases have no calculated rate. Nearly all the rates are of silanes and germanes, and none is of Mo, W, Ru, Rh or Ir, nor of an exchange between centres, a silylation, an addition to an oxo or a transfer of O.", "In 47 random cases with a rate, most of them small, a separate search from other random starts gave one over ten times higher in 1 (2%), by 300,000 times, and over ten times lower in 2.", "DFT refines only the potential's lowest saddle for a stage, unless that fails. "], "molecules": {"Ir(NH2)2F4": {"search": "This form is from a further search, which made its ligands change places. It's 26 kJ/mol under the first search's in ωB97M-V.", "spin": "quartet", "reacting_bonds": ["Ir–F 1.90 Å, order 0.79"], "charges_e": ["Ir +0.60"], "dipole_D": 0.01, "symmetry_number": 4}, "NH3": {"spin": "singlet", "reacting_bonds": ["H–N 1.01 Å, order 1.00"], "dipole_D": 1.7, "symmetry_number": 3}, "Ir(NH2)3F3": {"spin": "doublet", "other_spins_over_it_kJ_mol": {"quartet": {"ωB97M-V": 0.8, "PW6B95-D3(BJ)": 2.2, "PBE0-D3(BJ)": -5.2, "r²SCAN-D4": -4.2}}, "reacting_bonds": ["Ir–N 1.89 Å, order 1.21"], "charges_e": ["Ir +0.57"], "dipole_D": 4.41, "symmetry_number": 1}, "HF": {"spin": "singlet", "reacting_bonds": ["H–F 0.93 Å, order 0.97"], "dipole_D": 1.9, "symmetry_number": 1}}, "reaction_enthalpy_at_298_K_kJ_mol": {"ωB97M-V": -16.1, "PW6B95-D3(BJ)": -25.4, "PBE0-D3(BJ)": -22.0, "r²SCAN-D4": -12.4, "CCSD(T)": -58.3, "range": "45.9 kJ/mol, 171% of their mean size", "signs": "agree"}, "of_which_zero_point_kJ_mol": 1.4, "reaction_entropy_at_298_K_J_mol_K": -1.2, "ωB97M-V_reaction_free_energy_at_1_bar_kJ_mol": {"100 °C": -15.5, "200 °C": -15.4, "300 °C": -15.3, "400 °C": -15.3}, "paths": [{"whole_spin": "doublet", "tries": 196, "path": "The lowest found, which DFT didn't confirm whole, so it has no rate. A lower one may exist.", "stages": [{"no_saddle_in_DFT": "The potential has one between the reactants' complex and the products' complex. DFT converged one from it, but its descents didn't reach those minima.", "electronic_energy_of_the_potentials_saddle_over_the_free_reactants_kJ_mol": {"ωB97M-V": 55.4, "PW6B95-D3(BJ)": 51.4, "PBE0-D3(BJ)": 53.3, "r²SCAN-D4": 48.8, "range": "6.6 kJ/mol, 13% of their mean size", "signs": "agree"}}]}, {"whole_spin": "quartet", "tries": 280, "path": "The lowest found. A lower one may exist.", "stages": [{"saddle_between": "the reactants' complex and the products' complex, by descents in DFT", "imaginary_mode_cm-1": "154i", "enthalpy_over_the_free_reactants_at_298_K_kJ_mol": {"ωB97M-V": 76.9, "PW6B95-D3(BJ)": 82.7, "PBE0-D3(BJ)": 83.4, "r²SCAN-D4": 99.9, "range": "23.0 kJ/mol, 27% of their mean size", "signs": "agree"}, "of_which_zero_point_kJ_mol": -1.0, "entropy_at_298_K_J_mol_K": -116.6, "parting": ["Ir–F 2.91 Å, order 0.11", "H–N 1.61 Å, order 0.14"], "forming": ["Ir–N 2.77 Å, order 0.13", "H–F 0.97 Å, order 0.82"], "charge_on_the_first_reactants_atoms_e": -0.31, "spin_on_them": 2.09, "structure_Å": "Ir 0.00 0.00 0.00; F -2.69 -0.50 -1.00; F -0.62 1.71 0.57; F 0.34 -1.56 -1.02; F 1.13 0.96 -1.30; N -1.08 -0.92 1.26; H -0.86 -1.04 2.23; H -2.02 -1.21 1.00; N 1.50 -0.10 1.08; H 2.34 0.21 0.62; H 1.60 -0.89 1.71; N -1.18 1.15 -2.23; H -1.06 2.13 -1.96; H -2.24 0.13 -1.58; H -0.53 0.97 -3.00"}], "lowest_complexes_found": [{"what": "the products' complex", "enthalpy_over_the_free_reactants_at_298_K_kJ_mol": {"ωB97M-V": -57.2, "PW6B95-D3(BJ)": -58.3, "PBE0-D3(BJ)": -61.2, "r²SCAN-D4": -48.9, "range": "12.3 kJ/mol, 22% of their mean size", "signs": "agree"}, "entropy_at_298_K_J_mol_K": -122.1, "parting": ["Ir–F 3.41 Å, order 0.02", "H–N 2.73 Å, order 0.00"], "forming": ["Ir–N 1.94 Å, order 1.06", "H–F 0.97 Å, order 0.86"], "other_bonds_between_the_two": ["F–H 1.54 Å, order 0.13"], "charge_on_the_first_reactants_atoms_e": -0.31, "spin_on_them": 2.33}, {"what": "the reactants' complex", "enthalpy_over_the_free_reactants_at_298_K_kJ_mol": {"ωB97M-V": -41.2, "PW6B95-D3(BJ)": -37.0, "PBE0-D3(BJ)": -41.7, "r²SCAN-D4": -36.8, "range": "4.9 kJ/mol, 13% of their mean size", "signs": "agree"}, "entropy_at_298_K_J_mol_K": -117.0, "parting": ["Ir–F 1.91 Å, order 0.74", "H–N 1.02 Å, order 0.98"], "forming": ["Ir–N 4.00 Å, order 0.00", "H–F 2.17 Å, order 0.03"], "charge_on_the_first_reactants_atoms_e": -0.1, "spin_on_them": 3.0}]}], "rates": {"whole_spin": "quartet", "caution": "Some of these results are doubtful; see the notes after them.", "°C": [100, 200, 300, 400], "log10_rate_constant_cm3_per_molecule_and_s": {"ωB97M-V": [-23.3, -20.9, -19.3, -18.2], "PW6B95-D3(BJ)": [-24.1, -21.6, -19.8, -18.6], "PBE0-D3(BJ)": [-24.2, -21.6, -19.9, -18.7], "r²SCAN-D4": [-26.5, -23.5, -21.4, -20.0], "range": [3.2, 2.6, 2.1, 1.8]}, "ωB97M-V_log10_chance_per_collision": [-14.1, -11.7, -10.2, -9.0], "ωB97M-V_limited_at_300_°C_by": "a saddle", "ωB97M-V_tunnelling_factor_at_the_highest_saddle": [1.0, 1.0, 1.0, 1.0], "notes_on_the_results": {"caution": ["The doublet path has no rate, and may lie lower, so the real rate may be far higher than the one given."]}}, "doubts": ["An open 5d shell has strong spin–orbit coupling, which is left out, and can move these energies by tens of kJ/mol.", "Some of these results are doubtful; see the notes after them."], "notes_on_the_results": {"doubts": ["Ir(NH2)3F3 mixes spins (⟨S²⟩ is 0.96 in ωB97M-V, for 0.75), so one determinant describes it poorly, and nothing was projected out.", "CCSD(T) is unsure for Ir(NH2)3F3, whose T1 diagnostic is 0.046.", "Ir(NH2)3F3 is lower as a quartet in PBE0-D3(BJ) (5 kJ/mol) and r²SCAN-D4 (4 kJ/mol), but every method's values are for the doublet.", "On the potential the doublet saddle's descent towards the reactants stops in a strained form, about 43 kJ/mol over them. The way between the two wasn't sought, so the barrier may be higher.", "The rate is the quartet path's, which the products in their lowest spins can reach only by a change of spin. That crossing wasn't calculated, and can make it far slower, unless they can first form in that spin at little cost.", "The doublet path has no rate, and may lie lower, so the real rate may be far higher than the one given."]}, "run_times": ["search over shapes, conformers and spins, with the learned potential OrbMol-v2, 4 runs (2 to 13 atoms): 12 to 83 s each on 4 vCPUs (AMD EPYC).", "ωB97X-D3(BJ) relaxations and vibrations, and single points in four functionals, in PySCF, 2 runs (11 to 13 atoms): 5,098 to 9,425 s each on 8 vCPUs (AMD EPYC, Intel Xeon).", "search for forms with the ligands in other places, with the learned potential OrbMol-v2 (11 atoms): 27 s on 4 vCPUs (Intel Xeon).", "ωB97X-D3(BJ) relaxations and vibrations, and single points in four functionals, in PySCF (11 atoms): 1,236 s on 16 vCPUs (AMD EPYC).", "ωB97X-D3(BJ) relaxations and vibrations, and single points in four functionals, in PySCF, 2 runs (2 to 4 atoms): 10 to 16 s each on 4 vCPUs (AMD EPYC).", "search for a reaction's path, with the learned potential OrbMol-v2, 4 runs (15 atoms): 322 to 801 s each on 16 vCPUs (AMD EPYC, Intel Xeon).", "ωB97X-D3(BJ) saddle search and vibrations, and single points in four functionals, in PySCF, 2 runs (15 atoms): 4,348 to 22,715 s each on 8 vCPUs (AMD EPYC).", "ωB97X-D3(BJ) relaxation of a complex, its vibrations, and single points in four functionals, in PySCF, 2 runs (15 atoms): 1,724 to 3,250 s each on 8 vCPUs (AMD EPYC).", "CCSD(T) in a triple-zeta basis, and MP2 in that and a quadruple-zeta one, in PySCF (11 atoms): 13,984 s on 32 vCPUs (AMD EPYC).", "CCSD(T) in a triple-zeta basis, and MP2 in that and a quadruple-zeta one, in PySCF, 2 runs (2 to 4 atoms): 4 to 8 s each on 4 vCPUs (AMD EPYC).", "CCSD(T) in PySCF, with no result as it passed its time limit: 24,004 s on 32 vCPUs (AMD EPYC).", "CCSD(T) in a triple-zeta basis, and MP2 in that and a quadruple-zeta one, in PySCF (13 atoms): 14,263 s on 60 vCPUs (AMD EPYC)."]}